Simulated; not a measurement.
{"material": "Pnma Sr₃GeO(100) on Fm-3m ZrO₂(110)", "family": "junctions of semiconductors and insulators", "design": {"substrate": "ZrO2 Fm-3m", "film": "Sr3GeO", "fit": 1}, "method": "One abrupt interface between two stoichiometric slabs in vacuum, at 0 K, with the film strained to the substrate. Indices are on the axes of each space group's standard setting. Each crystal was relaxed beforehand in r²SCAN+rVV10 in VASP. The learned potential PET-MAD ranked its faces and endings, and with D3 chose the arrangement, and but for magnetic metals and some other magnets set the film's thinning and inner displacements and each slab's far face, which DFT holds as they are. r²SCAN+rVV10 in our DFT code (PAW, 480 eV, dipole correction) relaxed up to 6 Å on each side of the interface, and the same atoms of each slab alone, for up to three pairs of endings. The values are those of the pair with the highest work of separation less the cost of its two cuts, which is the potential's less what the bare slabs gain in DFT. Band edges are those of the unstrained bulk crystals in HSE06, plus any spin–orbit shift from r²SCAN in VASP, lined up by the atoms' potentials in each slab's middle, and followed to the interface along any field there.", "check_against_measurements": {"summary": "The valence offsets were compared with published measurements on 103 pairs, whatever face was measured, and the conduction offsets on 40, many of them derived from measured gaps. They were 0.91 and 0.93 eV off (root mean square). Half of the valence offsets were within 0.38 eV, but 19 missed by over 1 eV, and the worst by 3.9 eV. Sorted afterwards, those with a face that is said to be made neutral by a partly filled plane, or with a warning of a field, did no better than predicting no change, and those with a gap of over 6 eV were about 1.2 eV off. The work and the dipole are unchecked. About a fifth of the library was added after this comparison: most of its magnets, ordered alloys and semimetals, every crystal of over 24 atoms, and those with Pr, Nd or a noble gas.", "properties": {"valence offset": {"bar": "missed, with a mean error in a change of 0.92 eV, against a bar of 0.35 and 1.76 for predicting no change", "least_change_taken_as_resolved": "0.95 eV"}, "conduction offset": {"bar": "missed, with a mean error in a change of 0.70 eV, against a bar of 0.35 and 1.42 for predicting no change", "least_change_taken_as_resolved": "0.95 eV"}}}, "known_limit": "Our DFT code often warns that a k-mesh, which is shifted off Γ, lacks the crystal's symmetry. For 107 bulk crystals with that warning, the HSE06 gaps were within 0.1 eV of VASP's. Its effect on the slabs is untested.", "warnings": ["Nothing tests how far the two crystals would react in time, or whether this interface could be grown. Other faces, endings or oxygen contents can give very different values."], "substrate": {"formula": "ZrO2", "space_group": "Fm-3m", "lattice_lengths_A": [5.081, 5.081, 5.081], "face": "(110)", "cells_in_the_ending": 1, "outer_planes_before_relaxing": "ZrO₂, ZrO₂ at 1.8 Å", "on_the_relaxed_bare_face": "each element's outermost atom lies at a depth of 0.0 Å for O and 0.3 Å for Zr", "hse06_gap_eV": 5.0, "r2scan_rvv10_gap_without_spin_orbit_coupling_eV": 3.89, "spin_orbit_coupling_included": true, "bare_ionisation_energy_eV": 6.53, "bare_electron_affinity_eV": 1.54}, "film": {"formula": "Sr3GeO", "space_group": "Pnma", "lattice_lengths_A": [7.117, 10.069, 7.128], "face": "(100)", "cells_in_the_ending": 1, "outer_planes_before_relaxing": "Sr₂, Sr₂Ge₂O₂ at 1.6 Å", "on_the_relaxed_bare_face": "each element's outermost atom lies at a depth of 0.0 Å for Sr, 1.3 Å for O and 1.5 Å for Ge", "note": "The lattice lengths are the unstrained crystal's, and the bare levels the strained film's.", "hse06_gap_eV": 0.66, "r2scan_rvv10_gap_without_spin_orbit_coupling_eV": 0.51, "spin_orbit_coupling_included": true, "bare_ionisation_energy_eV": 2.02, "bare_electron_affinity_eV": 1.37}, "fit": "1 cell of Sr₃GeO(100) on 4 of ZrO₂(110), with [001] along [1-10], in 73.0 Å² and 202 atoms; the film is strained by +0.9% and +0.8% in the plane and −0.4% along its normal", "values": {"valence_offset_eV": 4.09, "conduction_offset_eV": -0.25, "work_of_separation_J_per_m2": 1.12, "shortest_distance_across_A": 2.39, "interface_dipole_eV": -0.42, "alignment": "straddling (type I), with the lower conduction edge in Sr₃GeO and the higher valence edge in Sr₃GeO"}, "standard_errors": {}, "definitions": {"valence_offset_eV": "The film's valence edge less the substrate's.", "conduction_offset_eV": "The film's conduction edge less the substrate's.", "work_of_separation_J_per_m2": "The energy to part the interface into two relaxed slabs, with the film still strained.", "shortest_distance_across_A": "The shortest distance between an atom of the substrate and one of the film.", "interface_dipole_eV": "How far joining raises the film's levels against the substrate's, from where a common vacuum level puts them."}, "search": ["the learned potential PET-MAD, with D3's dispersion, relaxed 32 placings of 2 pairs of endings, and has a work of separation of 1.34 J/m² for this one", "ZrO₂ ends, before relaxing and in one cell of its face, in ZrO₂, ZrO₂ at 1.8 Å", "Sr₃GeO ends, before relaxing and in one cell of its face, in Sr₂, Sr₂Ge₂O₂ at 1.6 Å"], "other_endings": ["in the same DFT with Sr₃GeO ending in Sr, Sr at 0.3 Å, Sr₂Ge₂O₂ at 2.0 Å (the cut goes through a plane of Sr₂, and leaves it partly filled, with Sr), which ranks 0.10 J/m² behind: valence offset +4.63 eV, conduction offset +0.29 eV, dipole +0.09 eV and work of separation 1.09 J/m², with a bare ionisation energy of 1.99 eV for Sr₃GeO and Sr–O nearest across (its joined cell's furthest atom, of O, moved 0.97 Å; less sure, for charge in r²SCAN's own bands)"], "bonding": "shortest distance across 2.39 Å (Sr–O, the film's atom first); contacts within 1.17 times their covalent radii and 0.7 Å of both atoms' shortest: Sr–O 6.8 per nm² at 2.39–3.05 Å, Ge–Zr 2.7 per nm² at 3.22–3.42 Å, Sr–Zr 4.1 per nm² at 3.46–3.77 Å", "structure": {"cell_A": [[7.185, 0.0, 0.0], [0.0, 10.161, 0.0], [0.0, 0.0, 57.6]], "symbols": "Zr O O Zr O O Zr O O Zr O O Zr O O Zr O O Zr O O Zr O O Zr O O Zr O O Zr O O Zr O O Zr O O Zr O O Zr O O Zr O O Zr O O Zr O O Zr O O Zr O O Zr O O Zr O O Zr O O Zr O O Zr O O Zr O O Zr O O Zr O O Zr O O Zr O O Zr O O Zr O O Zr O O Zr O O Zr O O Zr O O Zr O O Zr O O Zr O O Zr O O Zr O O Zr O O Zr O O Zr O O Sr Sr Ge Sr O O Sr Ge Sr Sr Sr Sr Ge Sr O O Sr Ge Sr Sr Sr Sr Ge Sr O O Sr Ge Sr Sr Sr Sr Ge Sr O O Sr Ge Sr Sr Sr Sr Ge Sr O O Sr Ge Sr Sr Sr Sr Ge Sr O O Sr Ge Sr Sr Sr Sr Ge Sr O O Sr Ge Sr Sr", "substrate_atoms": 132, "positions_from_the_learned_potential_A": [[0.0, 10.16, 7.16], [1.8, 1.23, 6.9], [1.8, 3.86, 6.9], [1.8, 2.54, 8.55], [0.0, 3.8, 8.74], [0.0, 1.27, 8.74], [7.18, 0.0, 10.6], [1.8, 1.27, 10.53], [1.8, 3.82, 10.53], [1.8, 2.54, 12.32], [0.0, 3.81, 12.32], [0.0, 1.27, 12.32], [0.0, 0.0, 14.12], [1.8, 1.27, 14.12], [1.8, 3.81, 14.12], [1.8, 2.54, 15.91], [0.0, 3.81, 15.91], [0.0, 1.27, 15.91], [0.0, 0.0, 17.71], [1.8, 1.27, 17.71], [1.8, 3.81, 17.71], [1.8, 2.54, 19.5], [0.0, 3.81, 19.5], [0.0, 1.27, 19.5], [0.01, 0.04, 21.23], [1.74, 1.49, 21.36], [1.79, 4.03, 21.3], [1.78, 2.42, 23.27], [0.06, 3.6, 23.27], [7.15, 1.07, 23.2], [0.08, 10.05, 24.89], [1.87, 1.24, 24.94], [1.89, 3.91, 25.17], [0.0, 5.08, 7.16], [1.8, 6.31, 6.9], [1.8, 8.94, 6.9], [1.8, 7.62, 8.55], [0.0, 8.88, 8.74], [0.0, 6.35, 8.74], [7.18, 5.08, 10.6], [1.8, 6.35, 10.53], [1.8, 8.9, 10.53], [1.8, 7.62, 12.32], [0.0, 8.89, 12.32], [0.0, 6.35, 12.32], [0.0, 5.08, 14.12], [1.8, 6.35, 14.12], [1.8, 8.89, 14.12], [1.8, 7.62, 15.91], [0.0, 8.89, 15.91], [0.0, 6.35, 15.91], [0.0, 5.08, 17.71], [1.8, 6.35, 17.71], [1.8, 8.89, 17.71], [1.8, 7.62, 19.5], [0.0, 8.89, 19.5], [0.0, 6.35, 19.5], [0.02, 5.13, 21.22], [1.74, 6.57, 21.34], [1.79, 9.11, 21.31], [1.78, 7.54, 23.28], [0.02, 8.69, 23.23], [0.01, 6.15, 23.18], [0.08, 4.98, 24.85], [1.89, 6.33, 24.97], [1.84, 8.95, 25.01], [3.59, 10.16, 7.16], [5.39, 1.23, 6.9], [5.39, 3.86, 6.9], [5.39, 2.54, 8.55], [3.59, 3.8, 8.74], [3.59, 1.27, 8.74], [3.59, 0.0, 10.6], [5.39, 1.27, 10.53], [5.39, 3.82, 10.53], [5.39, 2.54, 12.32], [3.59, 3.81, 12.32], [3.59, 1.27, 12.32], [3.59, 0.0, 14.12], [5.39, 1.27, 14.12], [5.39, 3.81, 14.12], [5.39, 2.54, 15.91], [3.59, 3.81, 15.91], [3.59, 1.27, 15.91], [3.59, 0.0, 17.71], [5.39, 1.27, 17.71], [5.39, 3.81, 17.71], [5.39, 2.54, 19.5], [3.59, 3.81, 19.5], [3.59, 1.27, 19.5], [3.59, 0.0, 21.19], [5.44, 1.47, 21.33], [5.4, 4.01, 21.38], [5.42, 2.47, 23.2], [3.56, 3.6, 23.1], [3.59, 1.11, 23.0], [3.58, 10.09, 24.59], [5.23, 1.29, 24.93], [5.37, 3.89, 24.95], [3.59, 5.08, 7.16], [5.39, 6.31, 6.9], [5.39, 8.94, 6.9], [5.39, 7.62, 8.55], [3.59, 8.88, 8.74], [3.59, 6.35, 8.74], [3.59, 5.08, 10.6], [5.39, 6.35, 10.53], [5.39, 8.9, 10.53], [5.39, 7.62, 12.32], [3.59, 8.89, 12.32], [3.59, 6.35, 12.32], [3.59, 5.08, 14.12], [5.39, 6.35, 14.12], [5.39, 8.89, 14.12], [5.39, 7.62, 15.91], [3.59, 8.89, 15.91], [3.59, 6.35, 15.91], [3.59, 5.08, 17.71], [5.39, 6.35, 17.71], [5.39, 8.89, 17.71], [5.39, 7.62, 19.5], [3.59, 8.89, 19.5], [3.59, 6.35, 19.5], [3.58, 5.09, 21.19], [5.44, 6.56, 21.33], [5.4, 9.09, 21.35], [5.42, 7.57, 23.19], [3.58, 8.69, 23.09], [3.58, 6.2, 22.99], [3.6, 5.01, 24.57], [5.28, 6.35, 24.9], [5.35, 8.96, 24.97], [0.81, 2.42, 50.7], [0.81, 7.64, 50.7], [6.91, 5.02, 49.3], [3.46, 10.11, 49.55], [2.88, 2.43, 49.39], [2.89, 7.63, 49.39], [2.94, 5.03, 49.32], [6.79, 10.11, 49.19], [5.12, 2.69, 47.98], [5.12, 7.37, 47.98], [1.54, 2.22, 47.34], [1.54, 7.84, 47.34], [3.14, 5.03, 45.99], [6.26, 10.11, 45.88], [6.66, 2.47, 45.87], [6.66, 7.58, 45.87], [7.01, 5.03, 45.89], [3.1, 10.11, 45.71], [4.7, 2.79, 44.28], [4.7, 7.27, 44.28], [1.1, 2.19, 43.94], [1.1, 7.86, 43.94], [6.64, 5.03, 42.45], [3.48, 10.11, 42.38], [3.07, 2.49, 42.34], [3.07, 7.57, 42.34], [2.66, 5.03, 42.3], [6.69, 10.11, 42.23], [5.04, 2.78, 40.74], [5.04, 7.27, 40.74], [1.45, 2.19, 40.4], [1.45, 7.87, 40.4], [3.1, 5.03, 38.91], [6.26, 10.11, 38.84], [6.67, 2.49, 38.8], [6.67, 7.57, 38.8], [7.08, 5.03, 38.75], [3.05, 10.11, 38.68], [4.7, 2.79, 37.2], [4.7, 7.27, 37.19], [1.1, 2.19, 36.85], [1.1, 7.86, 36.85], [6.64, 5.03, 35.36], [3.48, 10.11, 35.3], [3.07, 2.49, 35.25], [3.07, 7.57, 35.25], [2.66, 5.03, 35.21], [6.69, 10.11, 35.14], [5.04, 2.78, 33.65], [5.04, 7.27, 33.65], [1.45, 2.19, 33.31], [1.45, 7.87, 33.31], [3.04, 5.03, 31.98], [6.34, 10.1, 31.57], [6.67, 2.52, 31.74], [6.67, 7.54, 31.74], [7.08, 5.03, 31.69], [3.06, 10.11, 31.67], [4.55, 2.84, 30.25], [4.55, 7.2, 30.24], [1.01, 2.38, 29.6], [1.01, 7.67, 29.58], [6.62, 5.04, 28.38], [3.04, 10.11, 28.35], [3.15, 2.54, 28.34], [3.15, 7.51, 28.32], [2.48, 4.99, 27.79], [6.68, 10.12, 28.22], [5.25, 2.53, 26.95], [5.25, 7.56, 26.95]], "relaxed_positions_A": [[0.0, 10.16, 7.16], [1.8, 1.23, 6.9], [1.8, 3.86, 6.9], [1.8, 2.54, 8.55], [0.0, 3.8, 8.74], [0.0, 1.27, 8.74], [7.18, 0.0, 10.6], [1.8, 1.27, 10.53], [1.8, 3.82, 10.53], [1.8, 2.54, 12.32], [0.0, 3.81, 12.32], [0.0, 1.27, 12.32], [0.0, 0.0, 14.12], [1.8, 1.27, 14.12], [1.8, 3.81, 14.12], [1.8, 2.54, 15.91], [0.0, 3.81, 15.91], [0.0, 1.27, 15.91], [0.0, 0.0, 17.71], [1.8, 1.27, 17.71], [1.8, 3.81, 17.71], [1.8, 2.54, 19.5], [0.0, 3.81, 19.5], [0.0, 1.27, 19.5], [0.03, 0.05, 21.28], [1.72, 1.52, 21.35], [1.8, 4.07, 21.24], [1.77, 2.44, 23.34], [0.04, 3.64, 23.15], [7.17, 1.09, 23.23], [0.09, 10.04, 24.93], [1.89, 1.21, 24.98], [1.82, 3.85, 25.05], [0.0, 5.08, 7.16], [1.8, 6.31, 6.9], [1.8, 8.94, 6.9], [1.8, 7.62, 8.55], [0.0, 8.88, 8.74], [0.0, 6.35, 8.74], [7.18, 5.08, 10.6], [1.8, 6.35, 10.53], [1.8, 8.9, 10.53], [1.8, 7.62, 12.32], [0.0, 8.89, 12.32], [0.0, 6.35, 12.32], [0.0, 5.08, 14.12], [1.8, 6.35, 14.12], [1.8, 8.89, 14.12], [1.8, 7.62, 15.91], [0.0, 8.89, 15.91], [0.0, 6.35, 15.91], [0.0, 5.08, 17.71], [1.8, 6.35, 17.71], [1.8, 8.89, 17.71], [1.8, 7.62, 19.5], [0.0, 8.89, 19.5], [0.0, 6.35, 19.5], [0.02, 5.12, 21.26], [1.75, 6.6, 21.34], [1.8, 9.15, 21.23], [1.79, 7.51, 23.36], [0.06, 8.72, 23.16], [0.04, 6.18, 23.2], [0.01, 4.96, 24.85], [1.93, 6.29, 25.02], [1.83, 8.91, 25.02], [3.59, 10.16, 7.16], [5.39, 1.23, 6.9], [5.39, 3.86, 6.9], [5.39, 2.54, 8.55], [3.59, 3.8, 8.74], [3.59, 1.27, 8.74], [3.59, 0.0, 10.6], [5.39, 1.27, 10.53], [5.39, 3.82, 10.53], [5.39, 2.54, 12.32], [3.59, 3.81, 12.32], [3.59, 1.27, 12.32], [3.59, 0.0, 14.12], [5.39, 1.27, 14.12], [5.39, 3.81, 14.12], [5.39, 2.54, 15.91], [3.59, 3.81, 15.91], [3.59, 1.27, 15.91], [3.59, 0.0, 17.71], [5.39, 1.27, 17.71], [5.39, 3.81, 17.71], [5.39, 2.54, 19.5], [3.59, 3.81, 19.5], [3.59, 1.27, 19.5], [3.58, 0.01, 21.22], [5.43, 1.47, 21.32], [5.39, 4.02, 21.33], [5.42, 2.47, 23.2], [3.56, 3.63, 23.08], [3.57, 1.13, 23.01], [3.6, 10.09, 24.61], [5.22, 1.28, 24.89], [5.4, 3.85, 24.89], [3.59, 5.08, 7.16], [5.39, 6.31, 6.9], [5.39, 8.94, 6.9], [5.39, 7.62, 8.55], [3.59, 8.88, 8.74], [3.59, 6.35, 8.74], [3.59, 5.08, 10.6], [5.39, 6.35, 10.53], [5.39, 8.9, 10.53], [5.39, 7.62, 12.32], [3.59, 8.89, 12.32], [3.59, 6.35, 12.32], [3.59, 5.08, 14.12], [5.39, 6.35, 14.12], [5.39, 8.89, 14.12], [5.39, 7.62, 15.91], [3.59, 8.89, 15.91], [3.59, 6.35, 15.91], [3.59, 5.08, 17.71], [5.39, 6.35, 17.71], [5.39, 8.89, 17.71], [5.39, 7.62, 19.5], [3.59, 8.89, 19.5], [3.59, 6.35, 19.5], [3.58, 5.1, 21.22], [5.44, 6.56, 21.32], [5.39, 9.1, 21.33], [5.44, 7.59, 23.19], [3.56, 8.71, 23.07], [3.58, 6.21, 23.02], [3.62, 5.0, 24.6], [5.31, 6.33, 24.87], [5.38, 8.93, 24.87], [0.61, 2.45, 50.66], [0.61, 7.67, 50.66], [6.7, 5.06, 49.26], [3.26, 10.14, 49.51], [2.68, 2.46, 49.35], [2.68, 7.66, 49.35], [2.74, 5.06, 49.28], [6.59, 10.14, 49.15], [4.92, 2.72, 47.94], [4.92, 7.4, 47.95], [1.34, 2.25, 47.3], [1.34, 7.87, 47.3], [2.94, 5.06, 45.95], [6.06, 10.14, 45.84], [6.45, 2.51, 45.83], [6.45, 7.61, 45.83], [6.81, 5.06, 45.85], [2.9, 10.14, 45.67], [4.5, 2.82, 44.24], [4.5, 7.3, 44.24], [0.9, 2.22, 43.9], [0.9, 7.9, 43.9], [6.44, 5.06, 42.41], [3.28, 10.14, 42.35], [2.87, 2.52, 42.3], [2.87, 7.6, 42.3], [2.46, 5.06, 42.26], [6.49, 10.14, 42.19], [4.84, 2.82, 40.7], [4.84, 7.3, 40.7], [1.25, 2.22, 40.36], [1.25, 7.9, 40.36], [2.9, 5.06, 38.87], [6.06, 10.14, 38.8], [6.47, 2.52, 38.76], [6.46, 7.6, 38.76], [6.87, 5.06, 38.71], [2.85, 10.14, 38.65], [4.5, 2.82, 37.16], [4.5, 7.3, 37.16], [0.9, 2.22, 36.82], [0.9, 7.9, 36.81], [6.44, 5.06, 35.33], [3.28, 10.14, 35.26], [2.87, 2.52, 35.21], [2.87, 7.6, 35.21], [2.46, 5.06, 35.17], [6.49, 10.14, 35.1], [4.84, 2.82, 33.61], [4.84, 7.3, 33.61], [1.25, 2.22, 33.27], [1.25, 7.9, 33.27], [2.83, 5.06, 31.87], [6.15, 10.14, 31.59], [6.47, 2.55, 31.66], [6.47, 7.57, 31.66], [6.86, 5.06, 31.72], [2.86, 10.14, 31.59], [4.34, 2.85, 30.22], [4.35, 7.28, 30.21], [0.81, 2.42, 29.57], [0.81, 7.7, 29.57], [6.38, 5.06, 28.17], [2.76, 10.14, 28.29], [2.94, 2.57, 28.32], [2.94, 7.56, 28.32], [2.31, 5.07, 27.8], [6.46, 10.13, 28.04], [5.01, 2.52, 26.92], [5.01, 7.58, 26.9]], "largest_force_eV_per_A": 0.067}, "run_times": ["structure search with the learned potential PET-MAD and D3 (202 atoms): 533 s on 16 vCPUs (AMD EPYC).", "r²SCAN+rVV10 potentials and edges of a bulk crystal in our DFT code, 2 runs (3 to 20 atoms): 3 to 9 s each on 16 vCPUs (AMD EPYC).", "HSE06 band edges of a bulk crystal in our DFT code (3 atoms): 7 s on 16 vCPUs (Intel Xeon).", "HSE06 band edges of a bulk crystal in our DFT code (20 atoms): 9 s on 60 vCPUs (AMD EPYC).", "r²SCAN+rVV10 relaxation of a slab in our DFT code, 5 runs (70 to 202 atoms): 56 to 1,132 s each on 16 vCPUs (AMD EPYC, Intel Xeon).", "r²SCAN+rVV10 single point of a slab in our DFT code, 5 runs (70 to 202 atoms): 51 to 373 s each on 16 vCPUs (AMD EPYC)."]}